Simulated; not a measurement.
{"formula": "FrKTe2", "space_group": "P-62m", "property": "relaxed structure and formation energy", "method": {"name": "r²SCAN+rVV10", "program": "dft", "known_error": "On compounds with a large volume per atom in our tests, it missed measured formation enthalpies by 0.06 eV per atom and volumes by 1.7% on average."}, "notes": ["A learned potential took the relaxation's first steps, and DFT finished it. No distortion of lower symmetry was looked for, except any that an order of spins or orbitals brings, so the crystal may be unstable against one.", "The values with spin–orbit coupling rest on a further run, with no atom moved. All the others leave it out.", "The hull is built from a list of measured and predicted phases of these elements, in the same method. Most of those were relaxed by a learned potential and then loosely by DFT, which in a few left the potential's cell as it was.", "A label such as Te1 counts that element's sites, in the structure's order.", "The formation energy is relative to bcc Fr (a calculated form, as the solid has never been made), bcc K and trigonal Te.", "Our list of phases has no other structure of this formula, so none was compared.", "Nearly all the compounds of Fr from which the hull is built are copies of like elements' compounds, so a missing competing phase is likelier than usual.", "Francium has no stable isotope, so this crystal is radioactive.", "Without spin–orbit coupling, a narrow gap in r²SCAN+rVV10 of a compound of Sb, Te, Hg or Tl can be too wide as well as too narrow.", "With spin–orbit coupling a gap in r²SCAN+rVV10 is usually too narrow, so it needn't be nearer the real one than the gap without."], "values": {"formation_energy_eV_per_atom": -0.956, "energy_above_hull_meV_per_atom": 66, "band_gap_eV": 0.79, "gap_is_direct": false, "least_direct_gap_eV": 0.96, "density_g_per_cm3": 4.31, "volume_Å3_per_atom": 49.85, "magnetic_order": "none", "formation_energy_with_spin_orbit_eV_per_atom": -0.956, "band_gap_with_spin_orbit_eV": 0.58, "least_direct_gap_with_spin_orbit_eV": 0.83, "dimensions_of_bonding": 3, "is_polar": false, "nearest_neighbours_Å": {"Te–Te": 2.77, "K–Te": 3.68, "Fr–Te": 3.82}, "neighbours": {"Fr": "6 Te (2 at 3.82 and 4 at 3.84 Å)", "K": "6 Te (4 at 3.68 and 2 at 3.78 Å)", "Te1": "1 Te at 2.83 Å, 3 K at 3.78 Å and 3 Fr at 3.82 Å", "Te2": "1 Te at 2.77 Å, 3 K at 3.68 Å and 3 Fr at 3.84 Å"}, "lowest_mixture_of_other_formulas": [{"formula": "Fr2Te2", "space_group": "Pbam", "share_of_atoms": 0.5, "formation_energy_eV_per_atom": -1.03, "structure_is_by_analogy": true}, {"formula": "K2Te2", "space_group": "Pbam", "share_of_atoms": 0.5, "formation_energy_eV_per_atom": -1.014, "structure_is_by_analogy": true}], "energy_above_that_mixture_meV_per_atom": 66}, "structure": {"cell": {"a": 9.988, "c": 6.924}, "sites": [["Fr", "3f", 0.3552, 0, 0], ["K", "3g", 0.6812, 0, 0.5], ["Te", "2e", 0, 0, 0.2045], ["Te", "4h", "1/3", "2/3", 0.3001]], "relaxed_in": "r²SCAN+rVV10", "before_relaxation": {"source": "a guess, made by putting other elements into another crystal's structure, with its cell estimated from like compounds, by learned potentials and a fit to DFT's volumes", "space_group": "P-62m", "cell": {"a": 9.997, "c": 7.035}, "sites": [["Fr", "3f", 0.3555, 0, 0], ["K", "3g", 0.6844, 0, 0.5], ["Te", "2e", 0, 0, 0.203], ["Te", "4h", "1/3", "2/3", 0.3009]]}}, "notes_on_the_results": {"notes": ["The relaxed crystal is itself among the listed phases, one built by analogy with a form of CsKTe₂.", "No moments survive from a start with parallel spins.", "The band gap is indirect, from Γ to A. The least direct gap lies at A."]}, "run_times": {"relaxation_and_ground_state": ["The learned potential PET-MAD, first guess at the structure, which DFT may not use (12 atoms): 15 s on 4 vCPUs (Intel Xeon).", "r²SCAN+rVV10 single point, 2 runs (12 atoms, 36 k-points): 51 s and 2.0 min (spin-polarised) on 4 vCPUs (Intel Xeon).", "r²SCAN+rVV10 relaxation, 2 runs (12 atoms): 95 s (96 k-points, 4 steps) and 2.6 min (36 k-points, 8 steps) on 16 vCPUs (Intel Xeon).", "r²SCAN+rVV10 single point with band energies (12 atoms, 80 k-points, bands at 35 k-points): 77 s on 16 vCPUs (Intel Xeon).", "r²SCAN+rVV10 single point with band energies (12 atoms, 80 k-points, bands at 9 k-points): 86 s on 4 vCPUs (Intel Xeon).", "r²SCAN+rVV10+SOC single point with band energies, 2 runs (12 atoms, 36 k-points): 2.8 min (bands at 8 k-points) and 11 min (with a search for the band edges over many further k-points) on 16 vCPUs (Intel Xeon).", "Together these used 5.5 vCPU-hours."]}}